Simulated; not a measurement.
{"formula": "VS4At", "space_group": "P-1", "property": "orbital make-up of the electronic states", "method": {"name": "r²SCAN+rVV10, with Löwdin's projections of the states", "program": "our DFT code", "known_error": "In our tests on 61 crystals, our DFT code and VASP agreed within 0.05 eV on a centre and 1 point on a share nine times in ten, but another choice of orbitals often changes a share by 10 to 60% of itself, and typically moves a centre by 0.1 eV, or by 0.3 for an early metal's d and 0.7 for a metal's p."}, "notes": ["Our DFT code projects the states on free atoms' orbitals, made orthogonal by Löwdin's method, and our own script averages over energy, so counts and shares are approximate.", "A shell's centre is the mean energy of the middle 80% of its filled states, over all its element's atoms, and its marks are the means around their 10% and 90% points. Its count includes its share of the bonds, so a formally empty shell has one too.", "Energies are from the Fermi level, and states are counted down to −17 eV. A shell may have gaps between its marks, so its centre is a mean and needn't be a level. Weight in a distant band can pull a mark far out, and the centre too.", "Densities of states are of both spins, and are converged to about 5%, except beside narrow peaks and in dips. Those at the Fermi level are averaged over about 0.1 eV, so beside a steep edge they take in its tail.", "The rest of the states lies in shells that aren't named, such as most elements' outer s, or in no orbital, as between the atoms. Most metals' empty p shells aren't projected on, so their neighbours' counts and shares take in part of that weight.", "These states are calculated without spin–orbit coupling, which would split At 6p.", "The remaining notes are on the crystal's structure and ground state.", "Nearly all the compounds of At from which the hull is built are copies of like elements' compounds, so a missing competing phase is likelier than usual.", "Spin–orbit coupling, left out unless a result names it, is strong in At. In our r²SCAN tests it raised four astatides' formation energies by 0.2 eV per At atom, lowered KAtF₄'s by as much, and narrowed the astatides' gaps by up to 0.9 eV.", "Without a U, r²SCAN+rVV10 can turn an insulating sulfide or selenide with moments into a metal, as r²SCAN did GaV₄S₈ in our tests, though most such metals had no gap in HSE06 either.", "r²SCAN+rVV10 can give a metal moments that are too large, or that the real one lacks, and can choose the wrong order."], "structure": {"cell": {"a": 6.1, "b": 6.782, "c": 8.003, "alpha": 97.91, "beta": 102.39, "gamma": 100.49}, "sites": [["V", "2i", 0.2505, 0.0005, 0.4994], ["S", "2i", 0.0153, 0.8358, 0.6682], ["S", "2i", 0.0828, 0.2831, 0.591], ["S", "2i", 0.423, 0.9625, 0.2529], ["S", "2i", 0.475, 0.7589, 0.5877], ["At", "2i", 0.2515, 0.4624, 0.0314]], "relaxed_in": "r²SCAN+rVV10", "starting_structure": "a guess, made by putting other elements into another crystal's structure, with its cell estimated from like compounds, by learned potentials and a fit to DFT's volumes"}, "values": {"filled_shells": {"V 3d": {"electrons_per_atom": 3.9, "centre_eV": -2.22, "lower_mark_eV": -7.1, "upper_mark_eV": -0.3}, "S 3p": {"electrons_per_atom": 4.2, "centre_eV": -3.82, "lower_mark_eV": -7.5, "upper_mark_eV": -1.2}, "At 6p": {"electrons_per_atom": 5.0, "centre_eV": -2.11, "lower_mark_eV": -4.6, "upper_mark_eV": -0.8}}, "states_at_the_fermi_level_per_eV_per_atom": 0.23, "mean_states_per_eV_per_atom_in_ranges_from_the_fermi_level": {"−1.5 to 0 eV": 0.66, "−0.3 to 0 eV": 0.34, "0 to 0.3 eV": 0.12, "0 to 1.5 eV": 0.066}, "shares_at_the_fermi_level_percent": {"V 3d": 60, "S 3p": 19, "At 6p": 19, "the rest": 2}, "states_at_the_fermi_level_per_eV_per_atom_of_its_element": {"V 3d": 0.81, "S 3p": 0.066, "At 6p": 0.26}}, "ground_state": {"method": "r²SCAN+rVV10", "program": "our DFT code", "energy_above_hull_meV_per_atom": 24, "magnetic_order": "antiferromagnetic"}, "notes_on_the_results": {"notes": ["Within 1.5 eV of the Fermi level the density of states, per eV and atom and averaged over about 0.1 eV, is highest (1.06) at −1.40 eV. It stays above half of that from −2.38 to −0.58 eV, which reaches beyond those 1.5 eV. Within 1.5 eV of the Fermi level it is lowest (0.046) at +1.00 eV.", "The remaining notes are on the crystal's structure and ground state.", "Spin–orbit coupling takes the ground state's density of states at the Fermi level from 0.23 to 0.18 per eV per atom."]}, "run_times": {"this_property": ["Our DFT code, r²SCAN+rVV10 single point with density of states (12 atoms, 180 k-points, 1,080-point k-mesh for the density of states, spin-polarised): 7.4 min on 16 vCPUs (Intel Xeon)."]}}